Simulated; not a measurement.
{"material": "Pm-3m SrTiO₃(110) on Pnnm RuSb₂(110)", "family": "junctions of semiconductors and insulators", "design": {"substrate": "RuSb2", "film": "SrTiO3", "fit": 1}, "method": "One abrupt interface between two stoichiometric slabs in vacuum, at 0 K, with the film strained to the substrate. Indices are on the axes of each space group's standard setting. Each crystal was relaxed beforehand in r²SCAN+rVV10 in VASP. The learned potential PET-MAD ranked its faces and endings, and with D3 chose the arrangement, and but for magnetic metals and some other magnets set the film's thinning and inner displacements and each slab's far face, which DFT holds as they are. r²SCAN+rVV10 in our DFT code (PAW, 480 eV, dipole correction) relaxed up to 6 Å on each side of the interface, and the same atoms of each slab alone, for up to three pairs of endings. The values are those of the pair with the highest work of separation less the cost of its two cuts, which is the potential's less what the bare slabs gain in DFT. Band edges are those of the unstrained bulk crystals in HSE06, plus any spin–orbit shift from r²SCAN in VASP, lined up by the atoms' potentials in each slab's middle, and followed to the interface along any field there.", "check_against_measurements": {"summary": "The valence offsets were compared with published measurements on 103 pairs, whatever face was measured, and the conduction offsets on 40, many of them derived from measured gaps. They were 0.91 and 0.93 eV off (root mean square). Half of the valence offsets were within 0.38 eV, but 19 missed by over 1 eV, and the worst by 3.9 eV. Sorted afterwards, those with a face that is said to be made neutral by a partly filled plane, or with a warning of a field, did no better than predicting no change, and those with a gap of over 6 eV were about 1.2 eV off. The work and the dipole are unchecked. About a fifth of the library was added after this comparison: most of its magnets, ordered alloys and semimetals, every crystal of over 24 atoms, and those with Pr, Nd or a noble gas.", "properties": {"valence offset": {"bar": "missed, with a mean error in a change of 0.92 eV, against a bar of 0.35 and 1.76 for predicting no change", "least_change_taken_as_resolved": "0.95 eV"}, "conduction offset": {"bar": "missed, with a mean error in a change of 0.70 eV, against a bar of 0.35 and 1.42 for predicting no change", "least_change_taken_as_resolved": "0.95 eV"}}}, "warnings": ["Nothing tests how far the two crystals would react in time, or whether this interface could be grown. Other faces, endings or oxygen contents can give very different values."], "caution": "Some of these results are doubtful; see the notes after them.", "substrate": {"formula": "RuSb2", "space_group": "Pnnm", "lattice_lengths_A": [5.96, 6.696, 3.201], "face": "(110)", "cells_in_the_ending": 1, "outer_planes_before_relaxing": "Sb, Sb at 1.3 Å, Ru₂ at 2.0 Å, Sb at 2.8 Å", "on_the_relaxed_bare_face": "each element's outermost atom lies at a depth of 0.0 Å for Sb and 2.1 Å for Ru", "hse06_gap_eV": 0.52, "r2scan_rvv10_gap_without_spin_orbit_coupling_eV": 0.17, "spin_orbit_coupling_included": true, "bare_ionisation_energy_eV": 5.05, "bare_electron_affinity_eV": 4.53}, "film": {"formula": "SrTiO3", "space_group": "Pm-3m", "lattice_lengths_A": [3.902, 3.902, 3.902], "face": "(110)", "cells_in_the_ending": 1, "outer_planes_before_relaxing": "O, SrTiO at 1.4 Å, O₂ at 2.8 Å (the cut goes through a plane of O₂, and leaves it partly filled, with O)", "on_the_relaxed_bare_face": "each element's outermost atom lies at a depth of 0.0 Å for O, 1.0 Å for Ti and 1.0 Å for Sr", "note": "The lattice lengths are the unstrained crystal's, and the bare levels the strained film's.", "hse06_gap_eV": 3.34, "r2scan_rvv10_gap_without_spin_orbit_coupling_eV": 2.27, "spin_orbit_coupling_included": true, "bare_ionisation_energy_eV": 7.15, "bare_electron_affinity_eV": 3.82}, "fit": "4 cells of SrTiO₃(110) on 3 of RuSb₂(110), with [1-1-2] along [1-11], in 86.1 Å² and 230 atoms; the film is strained by +0.5% and −0.5% in the plane and +0.1% along its normal", "values": {"valence_offset_eV": -2.62, "conduction_offset_eV": 0.19, "work_of_separation_J_per_m2": 0.59, "shortest_distance_across_A": 2.08, "interface_dipole_eV": -0.52, "alignment": "straddling (type I), with the lower conduction edge in RuSb₂ and the higher valence edge in RuSb₂"}, "standard_errors": {}, "definitions": {"valence_offset_eV": "The film's valence edge less the substrate's.", "conduction_offset_eV": "The film's conduction edge less the substrate's.", "work_of_separation_J_per_m2": "The energy to part the interface into two relaxed slabs, with the film still strained.", "shortest_distance_across_A": "The shortest distance between an atom of the substrate and one of the film.", "interface_dipole_eV": "How far joining raises the film's levels against the substrate's, from where a common vacuum level puts them."}, "search": ["the learned potential PET-MAD, with D3's dispersion, relaxed 32 placings, and has a work of separation of 0.65 J/m² for this one", "RuSb₂ ends, before relaxing and in one cell of its face, in Sb, Sb at 1.3 Å, Ru₂ at 2.0 Å, Sb at 2.8 Å", "SrTiO₃ ends, before relaxing and in one cell of its face, in O, SrTiO at 1.4 Å, O₂ at 2.8 Å (the cut goes through a plane of O₂, and leaves it partly filled, with O)"], "other_endings": [], "bonding": "shortest distance across 2.08 Å (O–Sb, the film's atom first); contacts within 1.17 times their covalent radii and 0.7 Å of both atoms' shortest: O–Sb 3.5 per nm² at 2.08–2.12 Å, Ti–Sb 2.3 per nm² at 2.93–3.50 Å, Sr–Sb 2.3 per nm² at 3.31–3.67 Å", "structure": {"cell_A": [[3.201, 8.964, 0.0], [-9.604, 0.0, 0.0], [0.0, 0.0, 56.0]], "symbols": "Sb Sb Ru Ru Sb Sb Sb Sb Ru Ru Sb Sb Sb Sb Ru Ru Sb Sb Sb Sb Ru Ru Sb Sb Sb Sb Ru Ru Sb Sb Sb Sb Ru Ru Sb Sb Sb Sb Ru Ru Sb Sb Sb Sb Ru Ru Sb Sb Sb Sb Ru Ru Sb Sb Sb Sb Ru Ru Sb Sb Sb Sb Ru Ru Sb Sb Sb Sb Ru Ru Sb Sb Sb Sb Ru Ru Sb Sb Sb Sb Ru Ru Sb Sb Sb Sb Ru Ru Sb Sb O Sr Ti O O O Sr Ti O O O Sr Ti O O O Sr Ti O O O Sr Ti O O O Sr Ti O O O Sr Ti O O O Sr Ti O O O Sr Ti O O O Sr Ti O O O Sr Ti O O O Sr Ti O O O Sr Ti O O O Sr Ti O O O Sr Ti O O O Sr Ti O O O Sr Ti O O O Sr Ti O O O Sr Ti O O O Sr Ti O O O Sr Ti O O O Sr Ti O O O Sr Ti O O O Sr Ti O O O Sr Ti O O O Sr Ti O O O Sr Ti O O O Sr Ti O O", "substrate_atoms": 90, "positions_from_the_learned_potential_A": [[-6.4, 3.89, 7.22], [-4.8, 8.89, 8.16], [-6.4, 6.93, 8.93], [-4.8, 2.45, 8.85], [-4.8, 4.99, 9.74], [-6.4, 1.89, 10.91], [-6.4, 8.0, 11.31], [-4.8, 4.89, 12.58], [-6.4, 2.92, 13.36], [-4.8, 7.4, 13.36], [-4.8, 0.95, 14.15], [-6.4, 6.85, 15.41], [-6.4, 3.99, 15.77], [-4.8, 0.93, 17.03], [-6.4, 7.92, 17.81], [-4.8, 3.44, 17.81], [-4.8, 5.96, 18.6], [-6.4, 2.89, 19.86], [-6.4, 0.03, 20.22], [-4.8, 5.93, 21.48], [-6.4, 3.96, 22.26], [-4.8, 8.44, 22.26], [-4.8, 1.99, 23.05], [-6.41, 7.9, 24.38], [-6.4, 5.03, 24.76], [-4.78, 1.98, 26.03], [-3.13, 8.87, 26.63], [-4.79, 4.55, 26.89], [-4.85, 7.14, 27.66], [-6.41, 3.49, 28.63], [-3.2, 3.89, 7.22], [-1.6, 8.89, 8.16], [-3.2, 6.93, 8.93], [-1.6, 2.45, 8.85], [-1.6, 4.99, 9.74], [-3.2, 1.89, 10.91], [-3.2, 8.0, 11.31], [-1.6, 4.89, 12.58], [-3.2, 2.92, 13.36], [-1.6, 7.4, 13.36], [-1.6, 0.95, 14.15], [-3.2, 6.85, 15.41], [-3.2, 3.99, 15.77], [-1.6, 0.93, 17.03], [-3.2, 7.92, 17.81], [-1.6, 3.44, 17.81], [-1.6, 5.96, 18.6], [-3.2, 2.89, 19.86], [-3.2, 0.03, 20.22], [-1.6, 5.93, 21.48], [-3.2, 3.96, 22.26], [-1.6, 8.44, 22.26], [-1.6, 1.99, 23.05], [-3.2, 7.83, 24.3], [-3.21, 4.99, 24.7], [-1.76, 1.85, 25.8], [-0.03, 8.85, 26.64], [-1.55, 4.33, 26.63], [-1.58, 6.91, 27.48], [-2.93, 4.64, 28.72], [0.0, 3.89, 7.22], [1.6, 8.89, 8.16], [0.0, 6.93, 8.93], [-8.0, 2.45, 8.85], [1.6, 4.99, 9.74], [0.0, 1.89, 10.91], [0.0, 8.0, 11.31], [1.6, 4.89, 12.58], [-0.0, 2.92, 13.36], [1.6, 7.4, 13.36], [-8.0, 0.95, 14.15], [0.0, 6.85, 15.41], [-0.0, 3.99, 15.77], [-8.0, 0.93, 17.03], [-0.0, 7.92, 17.81], [-8.0, 3.44, 17.81], [1.6, 5.96, 18.6], [-0.0, 2.89, 19.86], [-0.0, 0.03, 20.22], [1.6, 5.93, 21.48], [-0.0, 3.96, 22.26], [1.6, 8.44, 22.26], [-8.0, 1.99, 23.05], [0.01, 7.83, 24.3], [0.05, 5.0, 24.67], [-7.88, 1.85, 25.82], [-0.05, 0.11, 26.76], [-8.01, 4.35, 26.74], [1.52, 6.96, 27.76], [-0.12, 2.63, 28.11], [-4.01, 6.94, 48.78], [-1.74, 0.4, 47.7], [-4.82, 8.09, 47.75], [-6.67, 7.32, 47.87], [-9.09, 0.61, 46.47], [-4.28, 7.34, 46.2], [-6.56, 7.17, 44.93], [-0.14, 1.54, 44.98], [-1.79, 0.48, 44.97], [-4.18, 7.19, 43.58], [-8.98, 0.47, 43.58], [-1.78, 0.47, 42.2], [-4.98, 8.31, 42.2], [-6.58, 7.19, 42.2], [-8.98, 0.47, 40.82], [-4.18, 7.19, 40.82], [-6.58, 7.19, 39.44], [-0.18, 1.59, 39.44], [-1.78, 0.47, 39.44], [-4.18, 7.19, 38.06], [-8.98, 0.47, 38.06], [-1.78, 0.47, 36.68], [-4.98, 8.31, 36.68], [-6.58, 7.19, 36.68], [-8.99, 0.42, 35.21], [-4.17, 7.18, 35.29], [-6.59, 7.2, 33.96], [-0.18, 1.58, 33.93], [-1.82, 0.5, 33.84], [-4.23, 7.27, 32.52], [-9.12, 0.61, 32.34], [-1.82, 0.45, 31.01], [-4.95, 8.29, 31.22], [-6.75, 7.33, 31.22], [-4.51, 7.29, 29.72], [-7.22, 4.7, 48.78], [-1.74, 7.13, 47.7], [1.58, 5.85, 47.75], [-0.27, 5.08, 47.87], [0.51, 7.33, 46.47], [-7.48, 5.1, 46.2], [-0.16, 4.93, 44.93], [-0.14, 8.26, 44.98], [-1.79, 7.2, 44.97], [-7.38, 4.95, 43.58], [0.62, 7.19, 43.58], [-1.78, 7.19, 42.2], [1.42, 6.07, 42.2], [-0.18, 4.95, 42.2], [0.62, 7.19, 40.82], [-7.38, 4.95, 40.82], [-0.18, 4.95, 39.44], [-0.18, 8.31, 39.44], [-1.78, 7.19, 39.44], [-7.38, 4.95, 38.06], [0.62, 7.19, 38.06], [-1.78, 7.19, 36.68], [1.42, 6.07, 36.68], [-0.18, 4.95, 36.68], [0.66, 7.17, 35.18], [-7.36, 4.92, 35.35], [-0.17, 4.98, 33.98], [-0.17, 8.32, 33.86], [-1.81, 7.21, 33.92], [-7.56, 5.12, 32.72], [0.41, 7.37, 32.31], [-1.81, 7.23, 31.1], [1.52, 5.99, 31.2], [-0.26, 5.09, 31.06], [-7.14, 4.8, 30.14], [-4.01, 0.22, 48.78], [-8.14, 2.64, 47.7], [-4.82, 1.37, 47.75], [-6.67, 0.59, 47.87], [-5.89, 2.85, 46.47], [-4.28, 0.61, 46.2], [-6.56, 0.44, 44.93], [-6.55, 3.78, 44.98], [-8.19, 2.72, 44.97], [-4.18, 0.47, 43.58], [-5.78, 2.71, 43.58], [-8.18, 2.71, 42.2], [-4.98, 1.59, 42.2], [-6.58, 0.47, 42.2], [-5.78, 2.71, 40.82], [-4.18, 0.47, 40.82], [-6.58, 0.47, 39.44], [-6.58, 3.83, 39.44], [-8.18, 2.71, 39.44], [-4.18, 0.47, 38.06], [-5.78, 2.71, 38.06], [-8.18, 2.71, 36.68], [-4.98, 1.59, 36.68], [-6.58, 0.47, 36.68], [-5.75, 2.69, 35.23], [-4.16, 0.44, 35.33], [-6.56, 0.49, 33.96], [-6.55, 3.82, 33.94], [-8.19, 2.7, 33.93], [-4.36, 0.61, 32.68], [-5.91, 2.92, 32.41], [-8.18, 2.74, 31.34], [-4.89, 1.49, 31.13], [-6.71, 0.59, 31.14], [-4.13, 0.38, 30.03], [-0.81, 2.46, 48.78], [-4.94, 4.89, 47.7], [-1.62, 3.61, 47.75], [-3.47, 2.83, 47.87], [-2.69, 5.09, 46.47], [-1.08, 2.85, 46.2], [-3.36, 2.69, 44.93], [-3.34, 6.02, 44.98], [-4.99, 4.96, 44.97], [-0.98, 2.71, 43.58], [-2.58, 4.95, 43.58], [-4.98, 4.95, 42.2], [-1.78, 3.83, 42.2], [-3.38, 2.71, 42.2], [-2.58, 4.95, 40.82], [-0.98, 2.71, 40.82], [-3.38, 2.71, 39.44], [-3.38, 6.07, 39.44], [-4.98, 4.95, 39.44], [-0.98, 2.71, 38.06], [-2.58, 4.95, 38.06], [-4.98, 4.95, 36.68], [-1.78, 3.83, 36.68], [-3.38, 2.71, 36.68], [-2.57, 4.92, 35.23], [-0.97, 2.67, 35.33], [-3.39, 2.69, 33.94], [-3.33, 6.07, 33.95], [-5.0, 5.0, 33.9], [-1.02, 2.9, 32.69], [-2.64, 5.1, 32.4], [-4.95, 5.02, 31.32], [-1.69, 3.8, 31.26], [-3.41, 2.78, 31.23], [-0.79, 2.55, 30.08]], "relaxed_positions_A": [[-6.4, 3.89, 7.22], [-4.8, 8.89, 8.16], [-6.4, 6.93, 8.93], [-4.8, 2.45, 8.85], [-4.8, 4.99, 9.74], [-6.4, 1.89, 10.91], [-6.4, 8.0, 11.31], [-4.8, 4.89, 12.58], [-6.4, 2.92, 13.36], [-4.8, 7.4, 13.36], [-4.8, 0.95, 14.15], [-6.4, 6.85, 15.41], [-6.4, 3.99, 15.77], [-4.8, 0.93, 17.03], [-6.4, 7.92, 17.81], [-4.8, 3.44, 17.81], [-4.8, 5.96, 18.6], [-6.4, 2.89, 19.86], [-6.4, 0.03, 20.22], [-4.8, 5.93, 21.48], [-6.4, 3.96, 22.26], [-4.8, 8.44, 22.26], [-4.8, 1.99, 23.05], [-6.42, 7.9, 24.36], [-6.41, 5.03, 24.75], [-4.79, 1.95, 26.02], [-3.13, 8.87, 26.63], [-4.82, 4.54, 26.9], [-4.87, 7.13, 27.61], [-6.43, 3.47, 28.63], [-3.2, 3.89, 7.22], [-1.6, 8.89, 8.16], [-3.2, 6.93, 8.93], [-1.6, 2.45, 8.85], [-1.6, 4.99, 9.74], [-3.2, 1.89, 10.91], [-3.2, 8.0, 11.31], [-1.6, 4.89, 12.58], [-3.2, 2.92, 13.36], [-1.6, 7.4, 13.36], [-1.6, 0.95, 14.15], [-3.2, 6.85, 15.41], [-3.2, 3.99, 15.77], [-1.6, 0.93, 17.03], [-3.2, 7.92, 17.81], [-1.6, 3.44, 17.81], [-1.6, 5.96, 18.6], [-3.2, 2.89, 19.86], [-3.2, 0.03, 20.22], [-1.6, 5.93, 21.48], [-3.2, 3.96, 22.26], [-1.6, 8.44, 22.26], [-1.6, 1.99, 23.05], [-3.21, 7.84, 24.3], [-3.22, 4.99, 24.69], [-1.75, 1.84, 25.79], [-0.01, 8.83, 26.64], [-1.57, 4.35, 26.61], [-1.61, 6.9, 27.41], [-2.93, 4.66, 28.72], [0.0, 3.89, 7.22], [1.6, 8.89, 8.16], [0.0, 6.93, 8.93], [-8.0, 2.45, 8.85], [1.6, 4.99, 9.74], [0.0, 1.89, 10.91], [0.0, 8.0, 11.31], [1.6, 4.89, 12.58], [0.0, 2.92, 13.36], [1.6, 7.4, 13.36], [-8.0, 0.95, 14.15], [0.0, 6.85, 15.41], [0.0, 3.99, 15.77], [-8.0, 0.93, 17.03], [0.0, 7.92, 17.81], [-8.0, 3.44, 17.81], [1.6, 5.96, 18.6], [0.0, 2.89, 19.86], [0.0, 0.03, 20.22], [1.6, 5.93, 21.48], [0.0, 3.96, 22.26], [1.6, 8.44, 22.26], [-8.0, 1.99, 23.05], [0.01, 7.83, 24.3], [0.04, 4.99, 24.68], [-7.9, 1.86, 25.84], [-0.06, 0.09, 26.74], [-7.99, 4.36, 26.76], [1.51, 6.96, 27.81], [-0.14, 2.65, 28.09], [-4.01, 6.95, 48.77], [-1.74, 0.41, 47.69], [-4.81, 8.1, 47.74], [-6.67, 7.33, 47.86], [-9.08, 0.62, 46.46], [-4.27, 7.34, 46.19], [-6.55, 7.18, 44.92], [-0.14, 1.54, 44.97], [-1.78, 0.49, 44.96], [-4.17, 7.2, 43.57], [-8.97, 0.48, 43.57], [-1.77, 0.48, 42.19], [-4.97, 8.32, 42.19], [-6.57, 7.2, 42.19], [-8.97, 0.48, 40.81], [-4.17, 7.2, 40.81], [-6.57, 7.2, 39.43], [-0.17, 1.6, 39.43], [-1.77, 0.48, 39.43], [-4.17, 7.2, 38.05], [-8.97, 0.48, 38.05], [-1.77, 0.48, 36.67], [-4.97, 8.32, 36.67], [-6.57, 7.2, 36.67], [-8.98, 0.43, 35.21], [-4.16, 7.2, 35.28], [-6.59, 7.21, 33.94], [-0.19, 1.58, 33.92], [-1.81, 0.51, 33.84], [-4.22, 7.29, 32.51], [-9.11, 0.63, 32.33], [-1.83, 0.48, 31.04], [-4.94, 8.31, 31.21], [-6.72, 7.33, 31.25], [-4.53, 7.35, 29.68], [-7.21, 4.71, 48.77], [-1.74, 7.14, 47.69], [1.59, 5.86, 47.74], [-0.26, 5.08, 47.86], [0.52, 7.34, 46.46], [-7.48, 5.1, 46.19], [-0.15, 4.94, 44.92], [-0.14, 8.27, 44.97], [-1.78, 7.21, 44.96], [-7.37, 4.96, 43.57], [0.63, 7.2, 43.57], [-1.77, 7.2, 42.19], [1.43, 6.08, 42.19], [-0.17, 4.96, 42.19], [0.63, 7.2, 40.81], [-7.37, 4.96, 40.81], [-0.17, 4.96, 39.43], [-0.17, 8.32, 39.43], [-1.77, 7.2, 39.43], [-7.37, 4.96, 38.05], [0.63, 7.2, 38.05], [-1.77, 7.2, 36.67], [1.43, 6.08, 36.67], [-0.17, 4.96, 36.67], [0.66, 7.18, 35.18], [-7.36, 4.93, 35.35], [-0.17, 4.99, 33.96], [-0.17, 8.32, 33.86], [-1.8, 7.22, 33.92], [-7.56, 5.13, 32.71], [0.43, 7.37, 32.29], [-1.79, 7.24, 31.06], [1.52, 6.01, 31.18], [-0.25, 5.1, 31.05], [-7.11, 4.79, 30.14], [-4.01, 0.23, 48.77], [-8.14, 2.65, 47.69], [-4.81, 1.38, 47.74], [-6.67, 0.6, 47.86], [-5.88, 2.86, 46.46], [-4.27, 0.62, 46.19], [-6.55, 0.45, 44.92], [-6.54, 3.79, 44.97], [-8.18, 2.73, 44.96], [-4.17, 0.48, 43.57], [-5.77, 2.72, 43.57], [-8.17, 2.72, 42.19], [-4.97, 1.6, 42.19], [-6.57, 0.48, 42.19], [-5.77, 2.72, 40.81], [-4.17, 0.48, 40.81], [-6.57, 0.48, 39.43], [-6.57, 3.84, 39.43], [-8.17, 2.72, 39.43], [-4.17, 0.48, 38.05], [-5.77, 2.72, 38.05], [-8.17, 2.72, 36.67], [-4.97, 1.6, 36.67], [-6.57, 0.48, 36.67], [-5.74, 2.71, 35.22], [-4.15, 0.46, 35.32], [-6.56, 0.49, 33.94], [-6.56, 3.83, 33.93], [-8.18, 2.71, 33.93], [-4.35, 0.62, 32.66], [-5.9, 2.94, 32.4], [-8.18, 2.76, 31.35], [-4.89, 1.5, 31.12], [-6.71, 0.6, 31.14], [-4.12, 0.39, 30.02], [-0.81, 2.47, 48.77], [-4.94, 4.89, 47.69], [-1.61, 3.62, 47.74], [-3.46, 2.84, 47.86], [-2.68, 5.1, 46.46], [-1.07, 2.86, 46.19], [-3.35, 2.69, 44.92], [-3.34, 6.03, 44.97], [-4.98, 4.97, 44.96], [-0.97, 2.72, 43.57], [-2.57, 4.96, 43.57], [-4.97, 4.96, 42.19], [-1.77, 3.84, 42.19], [-3.37, 2.72, 42.19], [-2.57, 4.96, 40.81], [-0.97, 2.72, 40.81], [-3.37, 2.72, 39.43], [-3.37, 6.08, 39.43], [-4.97, 4.96, 39.43], [-0.97, 2.72, 38.05], [-2.57, 4.96, 38.05], [-4.97, 4.96, 36.67], [-1.77, 3.84, 36.67], [-3.37, 2.72, 36.67], [-2.56, 4.94, 35.22], [-0.96, 2.68, 35.32], [-3.39, 2.7, 33.92], [-3.33, 6.08, 33.94], [-4.99, 5.02, 33.89], [-1.02, 2.91, 32.67], [-2.63, 5.12, 32.39], [-4.95, 5.04, 31.32], [-1.7, 3.82, 31.24], [-3.42, 2.8, 31.22], [-0.78, 2.57, 30.08]], "largest_force_eV_per_A": 0.02}, "notes_on_the_results": {"warnings": ["Alone, the slab of RuSb₂ has states deep in its gap, as a face that isn't fully reconstructed does. Its bare levels, the dipole and the work may therefore be far from a real surface's, and so may the line-up where the crystals hardly bond.", "The slab of SrTiO₃ carries a field, by which its levels are put 0.19 eV lower at the interface than in its middle. The values are less sure for that.", "SrTiO₃'s bare levels, and so the dipole, are those of its partly filled plane, and may be far from a real surface's. So may the line-up, where the crystals hardly bond.", "The joined cell has next to no gap in r²SCAN, so the offsets depend on how the states there are filled.", "The joined cell has rearranged, moving an atom of Sb in RuSb₂ by 1.4 Å, and another search could end elsewhere."]}, "run_times": ["structure search with the learned potential PET-MAD and D3 (230 atoms): 633 s on 16 vCPUs (AMD EPYC).", "r²SCAN+rVV10 potentials and edges of a bulk crystal in our DFT code, 2 runs (5 to 6 atoms): 4 to 5 s each on 16 vCPUs (AMD EPYC).", "HSE06 band edges of a bulk crystal in our DFT code, 2 runs (5 to 6 atoms): 5 to 38 s each on 16 vCPUs (Intel Xeon).", "r²SCAN+rVV10 relaxation of a slab in our DFT code, 3 runs (90 to 230 atoms): 248 to 1,204 s each on 16 vCPUs (Intel Xeon).", "r²SCAN+rVV10 single point of a slab in our DFT code (230 atoms): 663 s on 60 vCPUs (Intel Xeon).", "r²SCAN+rVV10 single point of a slab in our DFT code, 2 runs (90 to 140 atoms): 208 to 510 s each on 16 vCPUs (Intel Xeon)."]}